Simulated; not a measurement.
{"film": "amorphous In–Ga–Zn oxide (In:Ga:Zn = 2:1:1)", "defect": "one Cl in place of an O", "series": "Cl atoms in place of O in amorphous In–Ga–Zn oxide (In:Ga:Zn = 2:1:1), from site to site", "method": "Plane-wave PAW DFT in our DFT code, at the one k-point (¼, ¼, ¼) and at the film's own fixed lattice. r²SCAN found the structures, with the middle of a smooth cutoff at 330 eV in the searches and then at 540 eV. HSE06, DD-PBE0 and HISS are single points at those structures, at 510 eV. DD-PBE0 has 1/ε∞ = 0.267 of exact exchange, by the film's calculated ε∞, and HISS is a double range-separated hybrid. An even number of electrons was relaxed without spin, and then tested for a lower magnetic state in r²SCAN, but not in the hybrids. \"HSE06, relaxed\" is no single point, but has each structure converged again in HSE06. At each charge DFT relaxed starting structures about the site. Where a first round of those gave a form of the wanted sort, with an even number of electrons, a learned potential proposed more. The lowest form of that sort was taken, which needn't be the lowest in the cell. Where hops were searched, it then settled, step by step, into any lower minimum that it reaches with its charge kept, either over less than 0.2 eV or, if that minimum is no hop away, by a way no higher than its lowest hop. The film wasn't annealed about it. At +1 it's the ion Cl⁻ at the chosen O's site, or within 2.5 Å of it. At −1, r²SCAN searched for a form that traps two further electrons on metals, of which one lies within 4.2 Å of that site or of the ion. Where there is none, or the level (+1/−1) lies over the conduction edge, it's a shallow donor as far as this search shows, and any such trap is at most metastable. Its starts had the ion at or beside its site, so that form and level are for an ion that has had no time to diffuse away. Parting into a neutral vacancy and a distant ion is often lower, and is estimated apart, where both were calculated. That adds the vacancy's formation energy to that of the added ion that is its cell's lowest in r²SCAN, with no interaction or barrier. Charge 0 wasn't searched, since all three traps of one electron that we tested gave it to the band in a larger cell. A hop moves the defect by over 1.5 Å, or changes which anions are bonded to each other. It keeps its charge all the way, and in r²SCAN has a barrier back of at least 0.15 eV. Ways on which the charge leaves for a band weren't aimed at, and don't count. A move of under 2.5 Å counts only if the ion both loses a metal and gains one. Changing places with an O was hardly searched. A hop may only cross the void that it's in, and leaving that can take several times as much, so the lowest doesn't show how mobile it is. Its hops were aimed at places between the film's atoms. Most leave its own site vacant, though an O may move in. Those by way of a second vacancy, which may be far lower, weren't searched. A hop's barrier is r²SCAN's highest saddle over the start, with no zero-point energy or correction for images. Where it has several, those within 0.1 eV of that one were tested too, and some lower ones, as where its prefactor is large. Its rate adds the waiting time over any of them that lengthens the wait by a quarter or more in some method. An untested one may still be the slowest. A rate is along that one way, and counts no time in any minimum but the start. A hop's end may fall further. A single hop may be undone, so these aren't the activation energies of diffusion. Climbing-image nudged elastic bands (NEBs) ran towards the likeliest neighbouring minima. A saddle was sought at each hump, and any that converged was relaxed down both sides, until saddles, or NEBs with no hump, joined the two ends, or a few rounds had run. The lowest hops found are given, with each sort of end in turn. Rates are from harmonic transition-state theory with quantum modes and no thermal expansion, times Skodje and Truhlar's tunnelling factor for a parabolic barrier. A prefactor is one saddle's rate divided by exp(−barrier/kT), so it includes the zero-point energy, which the barrier leaves out. Every method's rate has r²SCAN's prefactor, in which any other mode within 15 cm⁻¹ of zero counts as 15. The modes are the whole cell's, at the lower cutoff. Structures and charges are r²SCAN's. A way that was still unjoined after a few rounds of NEBs was dropped, unless those put it under every joined hop, in which case more were run. In, Ga and Zn count as bonded to O, F or N within 2.65, 2.35 and 2.5 Å, and to Cl within 0.35 more. Two anions are bonded within 2.1 Å, or 2.3 with Cl. A metal's count of O leaves out an added O₂. Its bond to O is broken or made if it passes that length by 0.15 Å on both sides.", "film's_making": "The film is modelled by 8 cubic, periodic and stoichiometric cells of 171 atoms, with no surface and no hydrogen of their own. A learned potential cooled each from a melt, at 10 K/ps from 1,900 to 700 K, at no pressure. r²SCAN relaxed the cells to zero pressure, though a cube keeps a shear stress of about 1 GPa, and aged them: it put a vacancy (neutral, and +2) or a proton at each O, or a hydride beside each metal atom, relaxed, undid that and relaxed again, and kept any form that was over 0.04 eV lower with no O–O or metal–metal bond. A wider search can still find lower ones. A sputtered or ALD film isn't made so, and its structure may differ.", "known_errors": "At 14 sites of seven such defects in two compositions, r²SCAN's search was repeated with about twice the starts and paths. Two, of F and Cl in an O's place, found lower starts and hadn't ended. Of the others' 14 lowest barriers, eight stayed within 0.05 eV, and six fell, by 3 to 23%, so a lower hop is often missed. Converged again in cells four times as large, in r²SCAN at the lower cutoff, 13 barriers moved by 0.06 eV (root mean square; 4% of their mean), and one of them by about 20%. Another, which moves 26 atoms, didn't converge there. At the same structures, 94 r²SCAN barriers, none of them O₂'s, differed in VASP by 0.05 eV (root mean square; 4% of their mean), and the oxide ion's by 9%. Against the RPA at the same structures, 131 barriers of F, Cl, N₂ and the oxide ion differed by 8% in r²SCAN, 4% in HSE06, 5% in DD-PBE0 and 14% in HISS (root mean squares, over their mean of 1.3 eV). These defects' prefactors weren't tested, and nor was the harmonic approximation.", "lab_check": "We know of no measured barrier or rate that is surely this defect's, so these values are unchecked.", "cell": {"atoms": "In36 Ga18 Zn18 O99", "side_Å": 12.94, "film's_density_g/cm³": 6.1}, "site": "cell 8, site 147 (InGa2Zn), an O that was chosen at random, apart from its cell's others", "charges": [{"charge": "+1", "start": {"it_is": "a chloride ion", "its_anions": [{"atom": "Cl", "its_metals_(and_how_many_O_each_has)": "Ga at 2.33 Å (4 O), Zn at 2.50 Å (3 O), In at 2.50 Å (5 O)", "Bader_charge_e": -0.64}]}, "search": "18 relaxations at neighbouring places, 19 NEBs and 15 saddles, some of which may be the same", "hops": [{"hop": "Cl moves to another place", "its_move_Å": 2.82, "its_metals": {"kept": "Zn", "lost": "InGa", "gained": "InGa"}, "from_its_site_at_the_start_and_the_end_Å": [0.5, 2.8], "an_O_ends_within_1_Å_of_where_it_was": true, "saddles_on_the_way": 5, "film's_change": {"furthest_move": "Cl by 2.82 Å", "move_over_0.5_Å": "1 Cl, 12 O, 4 Ga, 2 Zn and 2 In", "bonds_broken": "5 In–O, 6 Ga–O and 3 Zn–O", "bonds_made": "5 In–O, 4 Ga–O and 3 Zn–O"}, "saddle": {"its_unstable_mode_moves_most": "O", "its_anions": [{"atom": "Cl", "its_metals_(and_how_many_O_each_has)": "Zn at 2.36 Å (3 O), Ga at 2.41 Å (4 O), Ga at 2.44 Å (4 O), In at 2.71 Å (6 O)", "Bader_charge_e": -0.66}], "moving_O's_metals": "Ga at 1.87 Å (4 O), In at 2.09 Å (5 O)", "atoms_within_3.5_Å_of_the_moving_O_xyz": "O 0.00 0.00 0.00; Ga -0.71 0.67 1.60; In -0.77 1.47 -1.28; O -0.36 2.41 0.77; In 1.80 -1.54 1.53; O 0.43 -0.22 2.78; In 2.55 0.31 -1.19; O 1.01 0.93 -2.48; Cl -1.98 -1.42 1.69; O 0.24 -2.92 0.72; Ga -1.39 -2.81 -0.19; O -0.41 -2.46 -1.90; In 0.60 -1.05 -3.21; O 3.36 -0.59 0.48; O 2.27 -1.63 -2.03; O -2.08 0.65 -2.69", "imaginary_wavenumber_cm⁻¹": 55}, "end": {"it_is": "a chloride ion", "its_anions": [{"atom": "Cl", "its_metals_(and_how_many_O_each_has)": "Zn at 2.38 Å (3 O), In at 2.54 Å (5 O), Ga at 2.63 Å (4 O)", "Bader_charge_e": -0.66}]}, "end_over_the_start_eV": {"r²SCAN": 1.01, "HSE06": 0.88, "DD-PBE0": 0.88, "HISS": 0.83, "HSE06, relaxed": 0.87}, "barrier_eV": {"r²SCAN": 2.5, "HSE06": 2.54, "DD-PBE0": 2.59, "HISS": 2.91, "HSE06, relaxed": 2.54}, "barrier's_range_across_methods": {"eV": 0.41, "percent_of_their_mean": 16}, "zero-point_change_eV": -0.07, "rates": {"100 °C": {"prefactor_THz": 1800.0, "log10_of_the_rate_per_second": {"r²SCAN": -18.6, "HSE06": -19.1, "DD-PBE0": -19.7, "HISS": -24.1, "HSE06, relaxed": -19.0}, "range_in_decades": 5.5}, "250 °C": {"prefactor_THz": 1400.0, "log10_of_the_rate_per_second": {"r²SCAN": -9.0, "HSE06": -9.3, "DD-PBE0": -9.8, "HISS": -12.9, "HSE06, relaxed": -9.3}, "range_in_decades": 4.0}, "400 °C": {"prefactor_THz": 1200.0, "log10_of_the_rate_per_second": {"r²SCAN": -3.6, "HSE06": -3.9, "DD-PBE0": -4.3, "HISS": -6.7, "HSE06, relaxed": -3.9}, "range_in_decades": 3.1}}, "notes": ["Its prefactor is unusually large, as the modes are much softer at the saddle. The harmonic rate may be too high, or another of its saddles may limit it.", "Much of the cell rearranges on the way, so its barrier and prefactor may depend strongly on the cell's size."]}], "barriers_of_the_other_hops_that_were_found,_in_r²SCAN_at_the_lower_cutoff_eV": [2.68, 2.99], "notes": ["r²SCAN's search also met a minimum 1.63 eV under the start, with the defect 5.1 Å away and 10 of the atoms moved by over 0.5 Å."]}], "note_on_the_runs": "A run of rough relaxations has up to four, with the time of all and the steps of the longest.", "run_times": ["rough r²SCAN relaxations of a search, in our DFT code, 5 runs (171 atoms): 331 to 2,619 s each on 4 vCPUs (AMD EPYC, Intel Xeon).", "rough r²SCAN bands, with their saddles and descents, in our DFT code, 19 runs (171 atoms): 250 to 4,670 s each on 4 vCPUs (AMD EPYC, Intel Xeon).", "r²SCAN saddle search and single point, in our DFT code (171 atoms): 246 s on 8 vCPUs (AMD EPYC).", "single points in HSE06, DD-PBE0, HISS, with the search for lower states, in our DFT code, 2 runs (171 atoms): 44 to 55 s each on one H100.", "HSE06 saddle search and single point, in our DFT code (171 atoms): 44 s on one H100.", "r²SCAN relaxation and single point, in our DFT code (171 atoms): 405 s on 8 vCPUs (Intel Xeon).", "HSE06 relaxation and single point, in our DFT code (171 atoms): 23 s on one H100.", "the whole cell's rough r²SCAN force constants, by finite differences, in our DFT code, 2 runs (171 atoms): 193 to 216 s each on one H100."]}